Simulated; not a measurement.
{"series": "Adsorption of the compounds MCl4 on diamond(100)-(2×1), with one H on each dimer atom", "what_changes": "the central atom M", "about": "These values are gathered from the members' own records, and the series may have further members that aren't given here. A pair of members is compared in the methods that have both. The methods disagree on it if two put it in opposite orders, each by more than any stated margin, and it's otherwise too close to tell if one is within that margin. Signs are counted likewise. A percentage is null where the mean size is within the margin. Agreement between methods doesn't show that they're right.", "quantities": [{"quantity": "adsorption energy, in eV", "methods_and_checks": ["Plane-wave PAW DFT, with one adsorbate in a periodic slab's cell. A learned potential proposed the poses, r²SCAN+rVV10 relaxed the best, and the other functionals took its lowest structure, which they relaxed again on metals and left as it was elsewhere, so another form may be lower in them. Each value is for the lowest structure found in which the adsorbate stays whole, counted from the clean slab and the free adsorbate, and is negative for binding. A member that reacted in every start, or in effect in its lowest structure, is missing. Reactions weren't searched for and no barrier was calculated, so a member with no remark on a lower product may be only metastable too. Members can also differ in their cell, as each one's coverage shows, and unlike surfaces in their slab's thickness and in how fully they're ended."], "members": [{"member": "SiCl4", "note": "1.0 per nm²; no bond to the surface; its class is unchecked against measurements", "r²SCAN+rVV10": -0.35, "rev-vdW-DF2": -0.3, "RPBE-D3": -0.33, "HSE06-D3": -0.41, "ωB97M-V": -0.42}, {"member": "TiCl4", "note": "1.0 per nm²; no bond to the surface; its class is unchecked against measurements; its own record has a doubt", "r²SCAN+rVV10": -0.38, "rev-vdW-DF2": -0.33, "RPBE-D3": -0.38, "HSE06-D3": -0.46}, {"member": "ZrCl4", "note": "1.0 per nm²; no bond to the surface; its class is unchecked against measurements", "r²SCAN+rVV10": -0.4, "rev-vdW-DF2": -0.33, "RPBE-D3": -0.38, "HSE06-D3": -0.5, "ωB97M-V": -0.47}, {"member": "HfCl4", "note": "1.0 per nm²; no bond to the surface; its class is unchecked against measurements", "r²SCAN+rVV10": -0.39, "rev-vdW-DF2": -0.33, "RPBE-D3": -0.38, "HSE06-D3": -0.49, "ωB97M-V": -0.47}], "agreement": {"margin": 0.05, "all methods": {"on_each_member's_sign": {"agree": 4, "disagree": 0}, "on_each_pair's_order": {"agree": 0, "disagree": 0, "too_close_to_tell": 6}}, "rev-vdW-DF2 against r²SCAN+rVV10": {"on_each_member's_sign": {"agree": 4, "disagree": 0}, "on_each_pair's_order": {"agree": 0, "disagree": 0, "too_close_to_tell": 6}, "mean_difference": 0.0575, "mean_absolute_difference_as_percent_of_the_mean_size": 15.1, "mean_absolute_difference_in_changes_between_members_as_percent_of_their_mean_size": null}, "RPBE-D3 against r²SCAN+rVV10": {"on_each_member's_sign": {"agree": 4, "disagree": 0}, "on_each_pair's_order": {"agree": 0, "disagree": 0, "too_close_to_tell": 6}, "mean_difference": 0.0125, "mean_absolute_difference_as_percent_of_the_mean_size": 3.3, "mean_absolute_difference_in_changes_between_members_as_percent_of_their_mean_size": null}, "HSE06-D3 against r²SCAN+rVV10": {"on_each_member's_sign": {"agree": 4, "disagree": 0}, "on_each_pair's_order": {"agree": 0, "disagree": 0, "too_close_to_tell": 6}, "mean_difference": -0.085, "mean_absolute_difference_as_percent_of_the_mean_size": 22.4, "mean_absolute_difference_in_changes_between_members_as_percent_of_their_mean_size": null}, "ωB97M-V against r²SCAN+rVV10": {"on_each_member's_sign": {"agree": 3, "disagree": 0}, "on_each_pair's_order": {"agree": 0, "disagree": 0, "too_close_to_tell": 3}, "mean_difference": -0.0733, "mean_absolute_difference_as_percent_of_the_mean_size": 19.3, "mean_absolute_difference_in_changes_between_members_as_percent_of_their_mean_size": null}}}]}